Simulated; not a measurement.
{"formula": "TlLaO", "space_group": "P4/nmm", "property": "orbital make-up of the electronic states", "method": {"name": "r²SCAN, with Löwdin's projections of the states", "program": "our DFT code", "known_error": "In our tests on 61 crystals, our DFT code and VASP agreed within 0.05 eV on a centre and 1 point on a share nine times in ten, but another choice of orbitals often changes a share by 10 to 60% of itself, and typically moves a centre by 0.1 eV, or by 0.3 for an early metal's d and 0.7 for a metal's p."}, "notes": ["Our DFT code projects the states on free atoms' orbitals, made orthogonal by Löwdin's method, and our own script averages over energy, so counts and shares are approximate.", "A shell's centre is the mean energy of the middle 80% of its filled states, over all its element's atoms, and its marks are the means around their 10% and 90% points. Its count includes its share of the bonds, so a formally empty shell has one too.", "What a shell has below the lowest energy that is counted, as in the 2s bands of N, O and F, is left out, so its count can be short.", "Energies are from the Fermi level, and states are counted down to −12 eV, or −17 for Tl 6s. A shell may have gaps between its marks, so its centre is a mean and needn't be a level. Weight in a distant band can pull a mark far out, and the centre too.", "Densities of states are of both spins, and are converged to about 5%, except beside narrow peaks and in dips. Those at the Fermi level are averaged over about 0.1 eV, so beside a steep edge they take in its tail.", "The rest of the states lies in shells that aren't named, such as most elements' outer s, or in no orbital, as between the atoms. Most metals' empty p shells aren't projected on, so their neighbours' counts and shares take in part of that weight.", "The d shell of La is wide enough to take in part of the neighbours' states, so its weight in the filled states and at the Fermi level can be too high.", "The f shell of La is empty in the free atom, so its count is mixed in from other states, and its weight in the filled states and at the Fermi level depends much on the projection.", "These states are calculated without spin–orbit coupling, which would split Tl 6p."], "values": {"filled_shells": {"Tl 6s": {"electrons_per_atom": 1.5, "centre_eV": -6.14, "lower_mark_eV": -8.3, "upper_mark_eV": -3.8}, "Tl 6p": {"electrons_per_atom": 1.8, "centre_eV": -1.84, "lower_mark_eV": -6.9, "upper_mark_eV": -0.2}, "La 5d": {"electrons_per_atom": 1.3, "centre_eV": -4.4, "lower_mark_eV": -5.9, "upper_mark_eV": -0.6}, "La 4f": {"electrons_per_atom": 0.2, "centre_eV": -3.74, "lower_mark_eV": -5.2, "upper_mark_eV": -0.4}, "O 2p": {"electrons_per_atom": 4.6, "centre_eV": -4.74, "lower_mark_eV": -5.4, "upper_mark_eV": -3.9}}, "states_at_the_fermi_level_per_eV_per_atom": 0.43, "mean_states_per_eV_per_atom_in_ranges_from_the_fermi_level": {"−1.5 to 0 eV": 0.4, "−0.3 to 0 eV": 0.44, "0 to 0.3 eV": 0.39, "0 to 1.5 eV": 0.33}, "shares_at_the_fermi_level_percent": {"Tl 6p": 59, "La 5d": 20, "La 4f": 5, "O 2p": 4, "Tl 6s": 4, "the rest": 7}, "states_at_the_fermi_level_per_eV_per_atom_of_its_element": {"Tl 6s": 0.047, "Tl 6p": 0.75, "La 5d": 0.26, "La 4f": 0.068, "O 2p": 0.052}}, "structure": {"origin_choice": 2, "cell": {"a": 4.082, "c": 8.629}, "sites": [["Tl", "2c", 0.25, 0.25, 0.4074], ["La", "2c", 0.25, 0.25, 0.8598], ["O", "2a", 0.75, 0.25, 0]], "relaxed_in": "r²SCAN", "starting_structure": "a guess, made by putting other elements into another crystal's structure, and relaxing or resizing it with learned potentials"}, "ground_state": {"method": "r²SCAN", "program": "our DFT code", "energy_above_hull_meV_per_atom": 0, "magnetic_order": "none"}, "notes_on_the_results": {"notes": ["Within 1.5 eV of the Fermi level the density of states, per eV and atom and averaged over about 0.1 eV, is highest (0.66) at the upper end of that range. Within 1.5 eV of the Fermi level it is lowest (0.19) at +0.80 eV."]}, "run_times": {"this_property": ["Our DFT code, r²SCAN single point with density of states (6 atoms, 324 k-points, 2,048-point k-mesh for the density of states): 47 s on 4 vCPUs (Intel Xeon)."]}}